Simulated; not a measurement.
{"material": "Fm-3m TaC(100) on P-3m1 BaMg₂P₂(0001)", "family": "metals on semiconductors and insulators", "design": {"substrate": "BaMg2P2", "film": "TaC", "fit": 1}, "method": "One abrupt interface between two stoichiometric slabs in vacuum, at 0 K, with the film strained to the substrate. Indices are on the axes of each space group's standard setting. Each crystal was relaxed beforehand in r²SCAN+rVV10 in VASP. The learned potential PET-MAD ranked its faces and endings, and with D3 chose the arrangement, and but for magnetic metals and some other magnets set the film's thinning and inner displacements and each slab's far face, which DFT holds as they are. r²SCAN+rVV10 in our DFT code (PAW, 480 eV, dipole correction) relaxed up to 6 Å on each side of the interface, and the same atoms of each slab alone, for up to three pairs of endings. The values are those of the pair with the highest work of separation less the cost of its two cuts, which is the potential's less what the bare slabs gain in DFT. Band edges are those of the unstrained bulk crystals in HSE06, plus any spin–orbit shift from r²SCAN in VASP, lined up by the atoms' potentials in each slab's middle, and followed to the interface along any field there.", "check_against_measurements": {"summary": "The barriers were compared with published measurements on 249 pairs, whatever face was measured and with a pair's two barriers related by its measured gap, and were 0.45 eV off for electrons and 0.53 for holes (root mean square), with the largest misses on wide gaps. Their differences between two substrates under one metal beat predicting none, though for electrons only narrowly without the gaps of over 5 eV, but those between two metals on one substrate didn't: they were 0.44 eV off against 0.38, though 70% of those measured at 0.2 eV or more had the right sign. The works were compared with those of 62 pairs, mostly from liquid drops on ceramics or glass and then raised by 28% (the median by which the solid metals' calculated surface energies exceed their liquids' measured surface tensions), and were 0.76 J/m² too high on average, most of all on nitrides, SiC and diamond, and their differences were worse than predicting none (1.04 against 0.54 J/m²). The dipole is unchecked. Where two metals' barriers were calculated to differ by 0.65 eV or more, the measured difference was typically a third of that, so a ranking of metals is the calculation's, and may not hold in real contacts. The 25 electron barriers that were calculated at 0.6 eV or less, with 1.5 eV or more for holes, were 0.5 eV too low on average. About a fifth of the library was added after this comparison: most of its magnets, ordered alloys and semimetals, every crystal of over 24 atoms, and those with Pr, Nd or a noble gas. Eleven electron barriers with those metals, seven of them Cr's, were then 0.77 eV off, or 0.43 without Cr on BN, which was 2.2 eV too low. Three more were stopped unfinished.", "properties": {"electron barrier": {"bar": "missed, with an error in a change of substrate of 0.63 eV, against a bar of 0.40 and 1.31 for predicting no change", "least_change_taken_as_resolved": "0.65 eV"}, "hole barrier": {"bar": "missed, with an error in a change of substrate of 0.80 eV, against a bar of 0.40 and 1.71 for predicting no change", "least_change_taken_as_resolved": "0.8 eV"}}, "failed": {"a barrier's change between two metals on one substrate": "an error of 0.44 eV, against a bar of 0.40 and 0.38 for predicting no change", "work of separation": "an error in a change of 1.04 J/m², against a bar of 0.45 and 0.54 for predicting no change"}}, "warnings": ["Nothing tests how far the two crystals would react in time, or whether this interface could be grown. Other faces, endings or oxygen contents can give very different values."], "caution": "Some of these results are doubtful; see the notes after them.", "substrate": {"formula": "BaMg2P2", "space_group": "P-3m1", "lattice_lengths_A": [4.35, 4.35, 7.578], "face": "(0001)", "cells_in_the_ending": 1, "outer_planes_before_relaxing": "Mg, P at 0.8 Å, Ba at 2.9 Å", "on_the_relaxed_bare_face": "each element's outermost atom lies at a depth of 0.0 Å for Mg, 0.6 Å for P and 2.7 Å for Ba", "hse06_gap_eV": 1.76, "r2scan_rvv10_gap_without_spin_orbit_coupling_eV": 1.44, "spin_orbit_coupling_included": true, "bare_ionisation_energy_eV": 4.39, "bare_electron_affinity_eV": 2.63}, "film": {"formula": "TaC", "space_group": "Fm-3m", "lattice_lengths_A": [4.455, 4.455, 4.455], "face": "(100)", "cells_in_the_ending": 1, "outer_planes_before_relaxing": "TaC, TaC at 2.2 Å", "on_the_relaxed_bare_face": "each element's outermost atom lies at a depth of 0.0 Å for C and 0.2 Å for Ta", "note": "The lattice lengths are the unstrained crystal's, and the bare levels the strained film's.", "bare_work_function_eV": 3.56}, "fit": "5 cells of TaC(100) on 3 of BaMg₂P₂(0001), with [001] along [11-20], in 49.2 Å² and 105 atoms; the film is strained by +1.5% and −2.4% in the plane and +0.3% along its normal", "values": {"electron_barrier_eV": 0.52, "hole_barrier_eV": 1.24, "work_of_separation_J_per_m2": 0.95, "shortest_distance_across_A": 2.34, "interface_dipole_eV": 0.41}, "standard_errors": {}, "definitions": {"electron_barrier_eV": "The substrate's conduction edge less the Fermi level.", "hole_barrier_eV": "The Fermi level less the substrate's valence edge.", "work_of_separation_J_per_m2": "The energy to part the interface into two relaxed slabs, with the film still strained.", "shortest_distance_across_A": "The shortest distance between an atom of the substrate and one of the film.", "interface_dipole_eV": "How far joining raises the film's levels against the substrate's, from where a common vacuum level puts them."}, "search": ["the learned potential PET-MAD, with D3's dispersion, relaxed 32 placings, and has a work of separation of 0.99 J/m² for this one", "BaMg₂P₂ ends, before relaxing and in one cell of its face, in Mg, P at 0.8 Å, Ba at 2.9 Å", "TaC ends, before relaxing and in one cell of its face, in TaC, TaC at 2.2 Å"], "other_endings": [], "bonding": "shortest distance across 2.34 Å (C–Mg, the film's atom first); contacts within 1.17 times their covalent radii and 0.7 Å of both atoms' shortest: C–Mg 4.1 per nm² at 2.34–2.37 Å, Ta–Mg 4.1 per nm² at 2.93–3.00 Å, Ta–P 2.0 per nm² at 3.09 Å", "structure": {"cell_A": [[4.35, 0.0, 0.0], [-2.175, 11.302, 0.0], [0.0, 0.0, 48.0]], "symbols": "Mg P Ba P Mg Mg P Ba P Mg Mg P Ba P Mg Mg P Ba P Mg Mg P Ba P Mg Mg P Ba P Mg Mg P Ba P Mg Mg P Ba P Mg Mg P Ba P Mg Ta C Ta C Ta C Ta C Ta C Ta C Ta C Ta C Ta C Ta C Ta C Ta C Ta C Ta C Ta C Ta C Ta C Ta C Ta C Ta C Ta C Ta C Ta C Ta C Ta C Ta C Ta C Ta C Ta C Ta C", "substrate_atoms": 45, "positions_from_the_learned_potential_A": [[2.17, 1.26, 6.82], [-0.0, 2.51, 7.37], [0.0, 0.0, 9.55], [2.17, 1.26, 11.63], [-0.0, 2.51, 12.39], [2.17, 1.26, 14.25], [-0.0, 2.51, 15.01], [0.0, 0.0, 17.11], [2.17, 1.26, 19.21], [-0.0, 2.51, 19.97], [2.17, 1.26, 21.83], [-0.0, 2.51, 22.59], [2.18, 11.26, 24.69], [2.18, 1.12, 26.96], [0.0, 2.52, 27.23], [-0.01, 5.02, 6.82], [2.17, 6.28, 7.37], [2.18, 3.77, 9.55], [-0.0, 5.02, 11.63], [2.17, 6.28, 12.39], [-0.0, 5.02, 14.25], [2.17, 6.28, 15.01], [2.17, 3.77, 17.11], [-0.0, 5.02, 19.21], [2.17, 6.28, 19.97], [-0.0, 5.02, 21.83], [2.17, 6.28, 22.59], [2.18, 3.8, 24.63], [0.0, 5.07, 26.64], [2.18, 6.34, 27.52], [2.17, 8.79, 6.82], [-0.0, 10.05, 7.37], [0.0, 7.54, 9.55], [2.17, 8.79, 11.63], [-0.0, 10.05, 12.39], [2.17, 8.79, 14.25], [-0.0, 10.05, 15.01], [-0.0, 7.53, 17.11], [2.17, 8.79, 19.21], [-0.0, 10.05, 19.97], [2.17, 8.79, 21.83], [-0.0, 10.05, 22.59], [0.0, 7.54, 24.66], [2.18, 8.81, 26.9], [0.01, 9.88, 27.55], [0.01, 9.24, 40.96], [0.01, 6.97, 41.18], [2.18, 9.23, 38.82], [0.01, 9.23, 38.89], [0.01, 9.23, 36.64], [2.18, 0.19, 36.64], [2.18, 9.24, 34.34], [0.01, 9.23, 34.39], [0.01, 9.28, 32.1], [2.18, 9.21, 32.05], [2.19, 9.23, 29.86], [0.01, 9.25, 29.76], [2.19, 2.46, 40.96], [2.19, 0.19, 41.18], [0.01, 2.45, 38.82], [2.18, 2.45, 38.89], [2.18, 2.45, 36.64], [2.18, 4.71, 36.64], [0.01, 2.44, 34.43], [2.18, 2.45, 34.47], [2.18, 2.41, 32.3], [0.01, 2.44, 32.26], [0.01, 2.49, 30.24], [2.19, 2.51, 29.98], [0.01, 0.2, 40.96], [2.19, 9.23, 41.18], [2.18, 0.19, 38.82], [0.01, 0.19, 38.89], [0.01, 0.19, 36.64], [0.01, 2.45, 36.64], [2.18, 0.17, 34.38], [0.01, 0.19, 34.42], [0.01, 0.1, 32.17], [2.18, 0.2, 32.13], [2.19, 0.34, 29.98], [0.01, 0.24, 29.87], [2.19, 6.98, 40.96], [2.19, 4.71, 41.18], [0.01, 6.97, 38.82], [2.18, 6.97, 38.89], [2.18, 6.97, 36.64], [2.18, 9.23, 36.64], [0.01, 6.98, 34.37], [2.18, 6.99, 34.42], [2.18, 7.02, 32.19], [0.01, 6.99, 32.14], [0.01, 6.89, 30.07], [2.19, 6.91, 29.8], [0.01, 4.72, 40.96], [0.01, 2.45, 41.18], [2.18, 4.71, 38.82], [0.01, 4.71, 38.89], [0.01, 4.71, 36.64], [0.01, 6.97, 36.64], [2.19, 4.73, 34.42], [0.01, 4.71, 34.48], [0.01, 4.75, 32.31], [2.18, 4.72, 32.24], [2.19, 4.67, 30.2], [0.01, 4.68, 30.01]], "relaxed_positions_A": [[2.17, 1.26, 6.82], [-0.0, 2.51, 7.37], [0.0, 0.0, 9.55], [2.17, 1.26, 11.63], [0.0, 2.51, 12.39], [2.17, 1.26, 14.25], [0.0, 2.51, 15.01], [0.0, 0.0, 17.11], [2.17, 1.26, 19.21], [0.0, 2.51, 19.97], [2.17, 1.26, 21.83], [0.0, 2.51, 22.59], [2.18, 11.27, 24.7], [2.17, 1.13, 26.89], [-0.0, 2.51, 27.28], [-0.01, 5.02, 6.82], [2.17, 6.28, 7.37], [2.18, 3.77, 9.55], [0.0, 5.02, 11.63], [2.17, 6.28, 12.39], [0.0, 5.02, 14.25], [2.17, 6.28, 15.01], [2.17, 3.77, 17.11], [0.0, 5.02, 19.21], [2.17, 6.28, 19.97], [0.0, 5.02, 21.83], [2.17, 6.28, 22.59], [2.18, 3.79, 24.68], [0.0, 5.09, 26.73], [2.18, 6.39, 27.53], [2.17, 8.79, 6.82], [-0.0, 10.05, 7.37], [0.0, 7.54, 9.55], [2.17, 8.79, 11.63], [0.0, 10.05, 12.39], [2.17, 8.79, 14.25], [0.0, 10.05, 15.01], [0.0, 7.53, 17.11], [2.17, 8.79, 19.21], [0.0, 10.05, 19.97], [2.17, 8.79, 21.83], [0.0, 10.05, 22.59], [0.0, 7.56, 24.69], [2.18, 8.83, 26.87], [0.0, 9.88, 27.58], [0.01, 9.21, 40.98], [0.01, 6.95, 41.21], [2.18, 9.21, 38.85], [0.0, 9.21, 38.92], [0.01, 9.2, 36.67], [2.18, 0.16, 36.67], [2.18, 9.2, 34.37], [0.01, 9.21, 34.42], [0.01, 9.23, 32.12], [2.18, 9.2, 32.12], [2.18, 9.23, 29.94], [0.0, 9.22, 29.83], [2.18, 2.43, 40.98], [2.18, 0.17, 41.21], [0.0, 2.42, 38.85], [2.18, 2.42, 38.92], [2.18, 2.42, 36.67], [2.18, 4.68, 36.67], [0.01, 2.42, 34.43], [2.18, 2.42, 34.49], [2.18, 2.4, 32.29], [0.01, 2.41, 32.25], [0.01, 2.45, 30.2], [2.18, 2.46, 29.98], [0.01, 0.17, 40.98], [2.18, 9.21, 41.21], [2.18, 0.16, 38.85], [0.0, 0.16, 38.92], [0.01, 0.16, 36.67], [0.01, 2.42, 36.67], [2.18, 0.16, 34.39], [0.0, 0.16, 34.45], [0.01, 0.12, 32.2], [2.18, 0.15, 32.17], [2.18, 0.31, 30.03], [0.01, 0.19, 29.91], [2.18, 6.95, 40.98], [2.18, 4.69, 41.21], [0.0, 6.95, 38.85], [2.18, 6.95, 38.92], [2.18, 6.94, 36.67], [2.18, 9.2, 36.67], [0.01, 6.95, 34.38], [2.18, 6.95, 34.44], [2.18, 6.97, 32.19], [0.0, 6.96, 32.16], [0.0, 6.83, 30.07], [2.18, 6.89, 29.85], [0.01, 4.69, 40.98], [0.01, 2.43, 41.21], [2.18, 4.69, 38.85], [0.0, 4.68, 38.92], [0.01, 4.68, 36.67], [0.01, 6.94, 36.67], [2.18, 4.69, 34.42], [0.01, 4.68, 34.48], [0.0, 4.7, 32.28], [2.18, 4.69, 32.23], [2.18, 4.61, 30.16], [0.0, 4.66, 30.01]], "largest_force_eV_per_A": 0.076}, "notes_on_the_results": {"known_limit": "Against measurements of liquid metals on crystals with a gap, this method's works of separation did worse than predicting no change. They are those of ideal, clean faces, and can be many times the measured ones, above all on diamond, SiC and nitrides. "}, "run_times": ["structure search with the learned potential PET-MAD and D3 (105 atoms): 159 s on 16 vCPUs (AMD EPYC).", "r²SCAN+rVV10 potentials and edges of a bulk crystal in our DFT code (5 atoms): 4 s on 16 vCPUs (AMD EPYC).", "HSE06 band edges of a bulk crystal in our DFT code (5 atoms): 8 s on 16 vCPUs (AMD EPYC).", "r²SCAN+rVV10 relaxation of a slab in our DFT code, 3 runs (45 to 105 atoms): 61 to 353 s each on 16 vCPUs (AMD EPYC, Intel Xeon).", "r²SCAN+rVV10 single point of a slab in our DFT code, 3 runs (45 to 105 atoms): 43 to 300 s each on 16 vCPUs (AMD EPYC, Intel Xeon)."]}